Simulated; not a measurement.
{"formula": "Ti3Te5", "space_group": "P-1", "property": "magnetic ground state among collinear orders", "method": {"name": "r²SCAN+rVV10", "program": "dft", "known_error": "On metals with no moment on V to Ni or in an f shell in our tests, it told rightly whether a magnet has a net moment or is an antiferromagnet in 4 of 7, gave moments to 7 of 18 that have no magnetic order, and made weak magnets' moments several times too large."}, "notes": ["The moments are spins alone, and a site's is that within a sphere whose radius is about 0.4 of its atom's shortest bond.", "A label such as Ti1 counts that element's sites, in the structure's order.", "The values with spin–orbit coupling rest on a further run, with no atom moved and the spins started along c. All the others leave it out.", "The polarisation is averaged over about 0.1 eV.", "r²SCAN+rVV10 can give a metal moments that are too large, or that the real one lacks, and can choose the wrong order."], "caution": "Some of these results are doubtful; see the notes after them.", "structure": {"cell": {"a": 6.722, "b": 7.472, "c": 9.249, "alpha": 105.54, "beta": 111.1, "gamma": 90.35}, "sites": [["Ti", "1a", 0, 0, 0], ["Ti", "1e", 0.5, 0.5, 0], ["Ti", "2i", 0.0977, 0.7165, 0.1999], ["Ti", "2i", 0.313, 0.1034, 0.6017], ["Te", "2i", 0.0202, 0.9328, 0.6959], ["Te", "2i", 0.1805, 0.4496, 0.6987], ["Te", "2i", 0.2218, 0.3536, 0.1124], ["Te", "2i", 0.3885, 0.8587, 0.0923], ["Te", "2i", 0.4136, 0.7432, 0.5016]], "relaxed_in": "r²SCAN+rVV10", "starting_structure": "a guess, made by putting other elements into another crystal's structure, and relaxing or resizing it with learned potentials"}, "values": {"magnetic_order": "ferromagnetic", "kind_of_order_is_decided_in_this_method": true, "net_moment_μB_per_formula_unit": 1.09, "magnetisation_T": 0.061, "site_moments_μB": {"Ti1": 0.22, "Ti2": 0.59, "Ti3": 0.23, "Ti4": 0.46, "Te1": -0.04, "Te2": -0.05, "Te3": -0.04, "Te4": -0.04, "Te5": -0.04}, "spin_polarisation_at_fermi_level_percent": 42, "with_spin_orbit": {"sizes_of_spin_moments_μB": {"Ti": {"from": 0.27, "to": 0.61}}, "net_spin_moment_μB_per_formula_unit": 1.22}, "without_it_on_the_same_k_points": {"sizes_of_spin_moments_μB": {"Ti": {"from": 0.26, "to": 0.6}}, "net_spin_moment_μB_per_formula_unit": 1.2}, "list_of_orders": [{"order": "parallel spins", "energy_meV_per_magnetic_atom": 0}, {"order": "spins opposed in none of the Ti4–Ti4 pairs at 3.76 Å, all at 4.04 Å and all of the Ti2–Ti2 pairs at 6.72 Å (0.4 μB on only half of the Ti)", "energy_meV_per_magnetic_atom": 4.5}, {"order": "spins opposed in all of the Ti4–Ti4 pairs at 3.76 Å, none at 4.04 Å, all of the Ti1–Ti2 pairs at 5.04 Å, all of the Ti1–Ti1 pairs at 6.72 Å and all of the Ti2–Ti2 pairs at 6.72 Å (0.2 to 0.5 μB on only 2/3 of the Ti)", "energy_meV_per_magnetic_atom": 9.6}]}, "ground_state": {"method": "r²SCAN+rVV10", "program": "dft", "energy_above_hull_meV_per_atom": 10}, "notes_on_the_results": {"notes": ["By their coarse meshes of k-points, the list's energies can be several meV off.", "This is the lowest state found from 33 collinear starts. The list's distances and energies, per magnetic atom, are from rougher runs with fewer k-points, on the structure relaxed from parallel spins. With the two compared states relaxed and with the full k-points, the best other state lies 4.7 meV per magnetic atom higher. The list leaves out further states, from +9.6 up. The atoms that count as magnetic here are half of the Ti."]}}